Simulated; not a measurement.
{"series": "Selective deposition: ZrCp(NMe₂)₃ [(cyclopentadienyl)tris(dimethylamido)zirconium] on a layer of each inhibitor on bare TiN(100)", "what_changes": "the inhibitor", "about": "These values are gathered from the members' own records, and the series may have further members that aren't given here. A pair of members is compared in the methods that have both. The methods disagree on it if two put it in opposite orders, each by more than any stated margin, and it's otherwise too close to tell if one is within that margin. Signs are counted likewise. A percentage is null where the mean size is within the margin. Agreement between methods doesn't show that they're right.", "quantities": [{"quantity": "the whole precursor's adsorption energy on the full layer, in eV", "methods_and_checks": ["Plane-wave PAW DFT on slabs in the DFT code. Learned potentials proposed the structures, r²SCAN+rVV10 converged them, and any other method is a single point on those. Energies have no zero-point terms. Each member has the fastest of its searched reactions, by transition-state theory at 250 °C and 10 Pa, so the sort can change along the series. A product can fall back until its by-product leaves, or until a further step uses it up, which is assumed to take a second. An H atom that splits off an arriving molecule on a metal is assumed not to return. The layer is one packing in a small periodic cell, on an ideal slab, and a missing molecule repeats in every cell. A real layer has a range of gaps, and boundaries and dirt, and can spread aside to make room. A co-reactant can also change it, as by hydrolysing a silane's remaining ligands. So these numbers don't say whether a real film grows. No barrier in a layer has been checked against a measurement. Forty cases on layers were searched again, from another seed and with twice the effort. In r²SCAN+rVV10, 76 bound states moved by 0.06 eV on average (5% of the binding), and three were lower by 0.2 to 0.9 eV. 126 reactions' tops moved by 0.15 eV (13% of their mean distance from the gas's level): 12 were lower by 0.2 to 1.3 eV, and 14 higher by 0.2 to 1.0. So the fastest rate at 250 °C moved over a hundredfold on 17 of 75 faces. Both searches share their potentials and their rules for sites, and can miss the same path. These are calculated steps on ideal slabs, and no forecast of whether or where a film grows, even where the methods agree. A rule that we built on such steps called 22 of 50 published cases of selective deposition rightly (44%), where always saying “no selectivity” gets 25."], "members": [{"member": "aniline", "r²SCAN+rVV10": -0.6, "rev-vdW-DF2": -0.52, "optB88-vdW": -0.79}]}, {"quantity": "the energy of the fastest reaction's top on the full layer, from the reactants, in eV", "methods_and_checks": ["Plane-wave PAW DFT on slabs in the DFT code. Learned potentials proposed the structures, r²SCAN+rVV10 converged them, and any other method is a single point on those. Energies have no zero-point terms. Each member has the fastest of its searched reactions, by transition-state theory at 250 °C and 10 Pa, so the sort can change along the series. A product can fall back until its by-product leaves, or until a further step uses it up, which is assumed to take a second. An H atom that splits off an arriving molecule on a metal is assumed not to return. The layer is one packing in a small periodic cell, on an ideal slab, and a missing molecule repeats in every cell. A real layer has a range of gaps, and boundaries and dirt, and can spread aside to make room. A co-reactant can also change it, as by hydrolysing a silane's remaining ligands. So these numbers don't say whether a real film grows. No barrier in a layer has been checked against a measurement. Forty cases on layers were searched again, from another seed and with twice the effort. In r²SCAN+rVV10, 76 bound states moved by 0.06 eV on average (5% of the binding), and three were lower by 0.2 to 0.9 eV. 126 reactions' tops moved by 0.15 eV (13% of their mean distance from the gas's level): 12 were lower by 0.2 to 1.3 eV, and 14 higher by 0.2 to 1.0. So the fastest rate at 250 °C moved over a hundredfold on 17 of 75 faces. Both searches share their potentials and their rules for sites, and can miss the same path. These are calculated steps on ideal slabs, and no forecast of whether or where a film grows, even where the methods agree. A rule that we built on such steps called 22 of 50 published cases of selective deposition rightly (44%), where always saying “no selectivity” gets 25."], "members": [{"member": "aniline", "note": "ZrCp(NMe₂)₃ → Zr(C₅H₅)(NMe₂)₂* + NMe₂*. Its top is a constrained structure, and no saddle. Somewhere on its path inhibitors have moved across the face, with no barrier calculated for that.", "r²SCAN+rVV10": 4.17, "rev-vdW-DF2": 4.55, "optB88-vdW": 4.08}]}, {"quantity": "the whole precursor's adsorption energy on the layer with one molecule missing, in eV", "methods_and_checks": ["Plane-wave PAW DFT on slabs in the DFT code. Learned potentials proposed the structures, r²SCAN+rVV10 converged them, and any other method is a single point on those. Energies have no zero-point terms. Each member has the fastest of its searched reactions, by transition-state theory at 250 °C and 10 Pa, so the sort can change along the series. A product can fall back until its by-product leaves, or until a further step uses it up, which is assumed to take a second. An H atom that splits off an arriving molecule on a metal is assumed not to return. The layer is one packing in a small periodic cell, on an ideal slab, and a missing molecule repeats in every cell. A real layer has a range of gaps, and boundaries and dirt, and can spread aside to make room. A co-reactant can also change it, as by hydrolysing a silane's remaining ligands. So these numbers don't say whether a real film grows. No barrier in a layer has been checked against a measurement. Forty cases on layers were searched again, from another seed and with twice the effort. In r²SCAN+rVV10, 76 bound states moved by 0.06 eV on average (5% of the binding), and three were lower by 0.2 to 0.9 eV. 126 reactions' tops moved by 0.15 eV (13% of their mean distance from the gas's level): 12 were lower by 0.2 to 1.3 eV, and 14 higher by 0.2 to 1.0. So the fastest rate at 250 °C moved over a hundredfold on 17 of 75 faces. Both searches share their potentials and their rules for sites, and can miss the same path. These are calculated steps on ideal slabs, and no forecast of whether or where a film grows, even where the methods agree. A rule that we built on such steps called 22 of 50 published cases of selective deposition rightly (44%), where always saying “no selectivity” gets 25."], "members": [{"member": "aniline", "r²SCAN+rVV10": -0.78, "rev-vdW-DF2": -0.71, "optB88-vdW": -1.04}]}, {"quantity": "the energy of the fastest reaction's top on the layer with one molecule missing, from the reactants, in eV", "methods_and_checks": ["Plane-wave PAW DFT on slabs in the DFT code. Learned potentials proposed the structures, r²SCAN+rVV10 converged them, and any other method is a single point on those. Energies have no zero-point terms. Each member has the fastest of its searched reactions, by transition-state theory at 250 °C and 10 Pa, so the sort can change along the series. A product can fall back until its by-product leaves, or until a further step uses it up, which is assumed to take a second. An H atom that splits off an arriving molecule on a metal is assumed not to return. The layer is one packing in a small periodic cell, on an ideal slab, and a missing molecule repeats in every cell. A real layer has a range of gaps, and boundaries and dirt, and can spread aside to make room. A co-reactant can also change it, as by hydrolysing a silane's remaining ligands. So these numbers don't say whether a real film grows. No barrier in a layer has been checked against a measurement. Forty cases on layers were searched again, from another seed and with twice the effort. In r²SCAN+rVV10, 76 bound states moved by 0.06 eV on average (5% of the binding), and three were lower by 0.2 to 0.9 eV. 126 reactions' tops moved by 0.15 eV (13% of their mean distance from the gas's level): 12 were lower by 0.2 to 1.3 eV, and 14 higher by 0.2 to 1.0. So the fastest rate at 250 °C moved over a hundredfold on 17 of 75 faces. Both searches share their potentials and their rules for sites, and can miss the same path. These are calculated steps on ideal slabs, and no forecast of whether or where a film grows, even where the methods agree. A rule that we built on such steps called 22 of 50 published cases of selective deposition rightly (44%), where always saying “no selectivity” gets 25."], "members": [{"member": "aniline", "note": "ZrCp(NMe₂)₃ → Zr(C₅H₅)(NMe₂)₂* + NMe₂*.", "r²SCAN+rVV10": 0.96, "rev-vdW-DF2": 1.29, "optB88-vdW": 0.84}]}]}